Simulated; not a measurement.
{"formula": "Rb2GeTe3O12", "space_group": "R-3m", "property": "band gap", "method": {"name": "HSE06, without phonons or spin–orbit coupling, but for the values that name the coupling", "program": "dft", "known_error": "In our tests on 31 oxides and halides of Zn, Cd, Ga, In, Ge, Sn or Sb, HSE06's gap was nearly always narrower than the measured one, by 0.55 eV on average."}, "notes": ["HSE06's band edges were sought on its k-mesh, at points where the ground state's bands lie at or near their edges, and where its own levels pointed to a narrower gap. So a place that symmetry doesn't fix is usually taken from those bands, and is only rough.", "The change that spin–orbit coupling makes to the gap is from HSE06 made self-consistent with it.", "Coordinates of k are in the reciprocal axes of the conventional cell."], "structure": {"cell": {"a": 7.159, "c": 16.911}, "sites": [["Rb", "6c", 0, 0, 0.369], ["Ge", "3a", 0, 0, 0], ["Te", "9d", 0.5, 0, 0.5], ["O", "18h", 0.1283, 0.8717, 0.9405], ["O", "18h", 0.1313, 0.8687, 0.1947]], "relaxed_in": "r²SCAN", "starting_structure": "a guess, made by putting other elements into another crystal's structure, and relaxing or resizing it with learned potentials"}, "values": {"band_gap_eV": 2.58, "gap_type": "indirect", "valence_top_at": "near k = (0.29, 0, 1.4)", "conduction_bottom_at": "Γ", "least_direct_gap_eV": 2.84, "least_direct_gap_at": "Γ", "band_gap_with_spin_orbit_eV": 2.59, "least_direct_gap_with_spin_orbit_eV": 2.85}, "ground_state": {"method": "r²SCAN", "program": "dft", "energy_above_hull_meV_per_atom": 0, "band_gap_eV": 1.54, "band_gap_with_spin_orbit_eV": 1.55, "magnetic_order": "none"}, "run_times": {"this_property": ["HSE06 single point with band energies, 2 runs (18 atoms): 13 s (16 k-points, bands at 1 k-point) and 23 s (50 k-points, bands at 3 k-points) on 16 vCPUs.", "HSE06+SOC single point with band energies (18 atoms, 16 k-points, bands at 1 k-point): 56 s on 16 vCPUs (AMD EPYC).", "Together these used 25 vCPU-minutes."]}}